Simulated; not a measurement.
{"property": "segregation of a dopant, solute or vacancy to a planar fault", "host": "Nb", "host_structure": "bcc", "fault": "top of the slip by 1/2[1 -1 1] on (1 1 0)", "guest": "Cr on a site of Nb", "series": ["Guests on sites of Nb at the top of the slip by 1/2[1 -1 1] on (1 1 0) in bcc Nb"], "definition": "A segregation energy is that of the cell with the guest at a site, less that with it at the reference, 10.6 Å from the fault's middle. A negative one means that the fault binds the guest. The crystal has slipped by 0.50 of the vector, where its energy is highest, so a negative one lowers the barrier to slip.", "method": "r²SCAN, with plane waves and PAW, in a fixed periodic cell of 108 sites, in which the faults lie 21 Å apart and the guest 9.3 Å from its images. The learned potential PET-MAD, which knows no charge, relaxed 15 starts, with the guest or its neighbours pushed off each site. r²SCAN relaxed every atom, from each ideal site, keeping each start's symmetry, with each atomic plane's centre held sideways. The plane waves faded out smoothly about a cutoff of 480 eV, with Gaussian smearing of 0.2 eV, and energies are taken to zero width. It was relaxed on 4×3×1 k-points, and its energy is on 7×6×2 (generalised). The DFT code's search for lower electronic states ran on each final structure, on the coarser mesh, and included magnetic ones. PBEsol and RPBE repeated the main sites as single points on r²SCAN's structures, at 390 and 390 eV. The structures were scaled by 0.991 for PBEsol and 1.008 for RPBE, which brings the pure host to that functional's own volume. There is no spin–orbit coupling, and no vibration or temperature. Neighbours are listed out to 3.49 Å, or to 1.22 times the nearest one's distance if that is more.", "known_errors": "These segregation energies haven't been checked against measurements. Wider or longer cells, or denser k-meshes, moved the energies of ten substitutional solutes in nonmagnetic elemental metals by 0.005 eV (5%) on average, and at most by 0.02. Larger cells weren't tried in compounds. A search with three times the starts and no symmetry changed one of 13 cases drawn at random, none of them an interstitial, by over 0.01 eV. That was Ni in TiN, by 0.06, which can leave its site in several directions. A metal's expansion is an estimate, corrected by the finer mesh's stress and a guessed stiffness, and can differ by 0.05 Å from its relaxed structure's.", "doubts": ["Some of these results are doubtful; see the notes after them."], "segregation_energy_on_the_site_nearest_the_fault's_middle_eV": {"r2SCAN": 0.092, "PBEsol": 0.03, "RPBE": 0.047}, "agreement": "The methods agree on the sign. They span 0.062, or 110% of their mean size.", "lowest_site_near_the_fault": {"height_ang": -5.91, "segregation_energy_eV": {"r2SCAN": 0.013, "PBEsol": -0.028, "RPBE": -0.006}}, "sites": [{"height_ang": -1.25, "segregation_energy_eV": {"r2SCAN": 0.092, "PBEsol": 0.03, "RPBE": 0.047}, "r2SCAN": {"without_the_guest": {"neighbours_ang": "4 Nb at 2.861, 2 Nb at 2.868, 2 Nb at 2.882, 2 Nb at 3.304, 2 Nb at 3.310", "bader_charge_e": -0.02}, "neighbours_ang": "2 Nb at 2.758, 1 Nb at 2.769, 1 Nb at 2.777, 2 Nb at 2.862, 2 Nb at 2.887, 2 Nb at 3.208, 2 Nb at 3.277", "move_off_the_site_ang": 0.14, "bader_charge_e": -0.24, "moment_muB": 2.69, "segregation_on_the_coarser_mesh_eV": 0.093}}, {"height_ang": -3.6, "segregation_energy_eV": {"r2SCAN": 0.089, "PBEsol": 0.048, "RPBE": 0.062}, "r2SCAN": {"without_the_guest": {"neighbours_ang": "2 Nb at 2.846, 4 Nb at 2.861, 2 Nb at 2.868, 2 Nb at 3.291, 2 Nb at 3.304, 2 Nb at 3.310", "bader_charge_e": 0.02}, "neighbours_ang": "2 Nb at 2.824, 2 Nb at 2.843, 2 Nb at 2.850, 2 Nb at 2.865, 2 Nb at 3.249, 1 Nb at 3.268, 1 Nb at 3.273, 2 Nb at 3.281", "move_off_the_site_ang": 0.01, "bader_charge_e": -0.17, "moment_muB": 2.7, "segregation_on_the_coarser_mesh_eV": 0.09}}, {"height_ang": -5.91, "segregation_energy_eV": {"r2SCAN": 0.013, "PBEsol": -0.028, "RPBE": -0.006}, "r2SCAN": {"without_the_guest": {"neighbours_ang": "2 Nb at 2.846, 6 Nb at 2.862, 2 Nb at 3.291, 4 Nb at 3.305", "bader_charge_e": 0.01}, "neighbours_ang": "2 Nb at 2.829, 4 Nb at 2.842, 2 Nb at 2.846, 2 Nb at 3.259, 3 Nb at 3.274, 1 Nb at 3.279", "move_off_the_site_ang": 0.0, "bader_charge_e": -0.2, "moment_muB": 2.68, "segregation_on_the_coarser_mesh_eV": 0.02}}, {"height_ang": -8.25, "segregation_energy_eV": {"r2SCAN": -0.002}, "r2SCAN": {"without_the_guest": {"neighbours_ang": "8 Nb at 2.862, 6 Nb at 3.305", "bader_charge_e": 0.0}, "neighbours_ang": "2 Nb at 2.843, 6 Nb at 2.847, 4 Nb at 3.272, 2 Nb at 3.276", "move_off_the_site_ang": 0.0, "bader_charge_e": -0.2, "moment_muB": 2.74, "segregation_on_the_coarser_mesh_eV": -0.001}}, {"height_ang": -10.59, "role": "the reference", "stands_at_eV": 0.0, "r2SCAN": {"without_the_guest": {"neighbours_ang": "8 Nb at 2.861, 6 Nb at 3.304", "bader_charge_e": 0.0}, "neighbours_ang": "4 Nb at 2.842, 4 Nb at 2.848, 4 Nb at 3.268, 2 Nb at 3.276", "move_off_the_site_ang": 0.0, "bader_charge_e": -0.2, "moment_muB": 2.74}}], "change_in_the_fault's_energy_for_each_percent_of_those_sites_mJ_per_m2": {"about": "It's an estimate for dilute guests spread at random, with no segregation. One part sums the energies on the 6 atomic planes of Nb nearest the fault, and is uncertain by about 0.6, from the reference alone. The other is from the fault's own stress, as each per cent changes the lattice by −0.07%, taken as alike along all axes.", "r2SCAN": 6.8, "its_parts": {"from_the_sites": 8.1, "from_the_lattice": -1.3}}, "relaxation_volume_at_the_reference_from_the_cell's_pressure_r2SCAN_ang3": -3.8, "clean_fault_r2SCAN": {"energy_mJ_per_m2": 670, "expansion_along_the_normal_ang": 0.15, "volume_for_each_site_ang3": 18.16}, "perfect_crystal_r2SCAN": {"space_group": "Im-3m (229)", "unstrained_cell_to_which_the_indices_refer": {"a_ang": 3.304, "b_ang": 3.304, "c_ang": 3.304, "alpha": 90.0, "beta": 90.0, "gamma": 90.0}, "bulk_modulus_at_fixed_shape_and_sites_GPa": 174}, "structures_r2SCAN": {"about": "The atoms are those nearest the guest, in Å from it, with z along the fault's normal.", "cell_ang": [[7.629, -5.395, 0.0], [1.907, 10.79, 0.0], [-1.431, 0.0, 21.181]], "at_a_height_of_-1.25_ang": ["Cr 0.000 0.000 0.000", "Nb -0.967 -1.337 -2.208", "Nb 0.964 1.342 -2.210", "Nb 0.919 -2.608 0.141", "Nb -0.924 2.615 0.143", "Nb 2.859 -0.012 0.112", "Nb -2.861 0.015 0.113", "Nb -1.388 -0.008 2.531", "Nb 1.387 0.014 2.533", "Nb 1.903 -1.348 -2.203", "Nb -1.903 1.350 -2.203", "Nb 1.901 2.666 0.145", "Nb -1.911 -2.659 0.146", "Nb 0.464 2.742 2.648", "Nb -0.473 -2.741 2.647", "Nb 2.378 -2.708 2.606", "Nb -2.386 2.717 2.607", "Nb 0.001 0.002 -4.535", "Nb -0.014 -4.036 -2.192", "Nb 0.001 4.045 -2.194", "Nb 3.823 1.351 -2.198", "Nb -3.835 -1.342 -2.195", "Nb -3.815 2.699 0.124", "Nb -4.262 -0.006 2.622", "Nb -3.337 -2.698 2.644", "Nb 3.330 2.709 2.646", "Nb 0.476 -1.339 4.939", "Nb -0.486 1.344 4.939"], "at_the_reference": ["Cr 0.000 0.000 0.000", "Nb 0.951 1.340 -2.318", "Nb -0.951 -1.340 2.318", "Nb 0.951 1.341 2.319", "Nb -0.951 -1.341 -2.319", "Nb -0.944 2.685 -0.001", "Nb 0.944 -2.685 0.001", "Nb 2.849 0.002 0.000", "Nb -2.849 -0.002 0.000", "Nb -1.890 1.338 2.305", "Nb 1.890 -1.338 -2.305", "Nb -1.891 1.337 -2.308", "Nb 1.891 -1.337 2.308", "Nb 1.892 2.674 0.000", "Nb -1.892 -2.674 0.000", "Nb 0.001 0.000 -4.667", "Nb -0.001 0.000 4.667", "Nb 0.000 4.044 2.329", "Nb 0.000 4.044 -2.330", "Nb 0.000 -4.044 2.330", "Nb 0.000 -4.044 -2.329", "Nb 3.814 1.347 2.329", "Nb 3.815 1.348 -2.329", "Nb -3.815 -1.348 2.329", "Nb -3.814 -1.347 -2.329", "Nb 3.815 -2.697 0.000"]}, "notes_on_the_results": {"doubts": ["In PBEsol the largest moments at the main sites are 0.4, 0, 0 and 0 μB, unlike r²SCAN's, so its energies are of another magnetic state.", "In RPBE the largest moments at the main sites are 1.89, 1.75, 1.79 and 1.76 μB, unlike r²SCAN's, so its energies are of another magnetic state."]}, "run_times": ["r²SCAN relaxation of the perfect crystal, in the DFT code (1 atoms): 10 s on 8 vCPUs (AMD EPYC).", "r²SCAN single points of the perfect crystal, in the DFT code (9 atoms): 92 s on 8 vCPUs (AMD EPYC).", "r²SCAN relaxations and single points along a slip, in the DFT code (9 atoms): 544 s on 16 vCPUs (AMD EPYC).", "a search of a guest's sites and forms on the learned potential PET-MAD (108 atoms): 31 s on 16 vCPUs (Intel Xeon).", "r²SCAN runs of the wide cell without a guest, in the DFT code, 2 runs (108 atoms): 332 to 439 s each on 16 vCPUs (AMD EPYC, Intel Xeon).", "r²SCAN relaxation and single point of a guest at one site, in the DFT code (108 atoms): 1,512 s on 32 vCPUs (AMD EPYC).", "r²SCAN relaxation and single point of a guest at one site, in the DFT code, 3 runs (108 atoms): 83 to 104 s each on one H100.", "r²SCAN relaxation and single point of a guest at one site, in the DFT code (108 atoms): 3,467 s on 16 vCPUs (Intel Xeon Platinum 8488C).", "PBEsol search for the perfect crystal's volume, in the DFT code (1 atoms): 4 s on 8 vCPUs (AMD EPYC).", "PBEsol single points on r²SCAN's structures, in the DFT code, 4 runs (108 atoms): 48 to 52 s each on one H100.", "RPBE search for the perfect crystal's volume, in the DFT code (1 atoms): 4 s on 8 vCPUs (AMD EPYC).", "RPBE single points on r²SCAN's structures, in the DFT code (108 atoms): 903 s on 16 vCPUs (Intel Xeon 6975P-C).", "RPBE single points on r²SCAN's structures, in the DFT code, 3 runs (108 atoms): 32 to 34 s each on one H100."]}